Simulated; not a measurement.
{"series": "Reactions of ZrCl4 in the gas: abstraction at Zr–Cl", "what_changes": "the other molecule", "about": "These values are gathered from the members' own records, and the series may have further members that aren't given here. A pair of members is compared in the methods that have both. The methods disagree on it if two put it in opposite orders, each by more than any stated margin, and it's otherwise too close to tell if one is within that margin. Signs are counted likewise. A percentage is null where the mean size is within the margin. Agreement between methods doesn't show that they're right.", "quantities": [{"quantity": "the reaction's enthalpy at 298 K, in kJ/mol", "methods_and_checks": ["Single points in def2-TZVPD in PySCF, on ωB97X-D3(BJ) structures (or in a few cases ωB97X-V's) that the learned potential OrbMol-v2 proposed, with harmonic thermal terms. Each is one reaction of free molecules in the gas, which was listed by rule, and the pair may react faster in another way. Against measurements on small molecules, ωB97M-V missed three of our five marks. Its reaction enthalpies are off by 7 kJ/mol on average (8%) in 27 cases with no transition metal, which passed, and by 20 (24%) in 14 with one, which missed. Its 16 rates of abstraction are off threefold on average, which passed. Its 12 other rates are off twentyfold, and their changes between like cases by 106%, which missed. The worst are its only two of transition metals: Ti(NMe2)4 with NH3 is ten million times too slow, for no known reason, and Fe(CO)4 with H2, which changes spin, 20,000 times too fast. Its 20 activation energies are off by 7 kJ/mol (42%), which missed. In that order CCSD(T), which lacks that Ti case, is off by 6%, 16%, elevenfold, eightfold and 21%. Four more cases have no calculated rate. Nearly all the rates are of silanes and germanes, and none is of Mo, W, Ru, Rh or Ir, nor of an exchange between centres, a silylation, an addition to an oxo or a transfer of O."], "members": [{"member": "ZrCl4 + CH3 → ZrCl3 + CH3Cl", "ωB97M-V": 115.9, "PW6B95-D3(BJ)": 121.2, "PBE0-D3(BJ)": 122.5, "r²SCAN-D4": 146.5}, {"member": "ZrCl4 + GeH3 → ZrCl3 + GeH3Cl", "ωB97M-V": 62.8, "PW6B95-D3(BJ)": 66.9, "PBE0-D3(BJ)": 68.3, "r²SCAN-D4": 80.5}, {"member": "ZrCl4 + H → ZrCl3 + HCl", "ωB97M-V": 39.5, "PW6B95-D3(BJ)": 47.2, "PBE0-D3(BJ)": 50.5, "r²SCAN-D4": 55.4}, {"member": "ZrCl4 + SiCl3 → ZrCl3 + SiCl4", "ωB97M-V": 6.6, "PW6B95-D3(BJ)": 25.9, "PBE0-D3(BJ)": 27.0, "r²SCAN-D4": 38.3}, {"member": "ZrCl4 + SiH3 → ZrCl3 + SiH3Cl", "ωB97M-V": 9.1, "PW6B95-D3(BJ)": 21.3, "PBE0-D3(BJ)": 26.3, "r²SCAN-D4": 38.1}], "agreement": {"margin": 4.0, "all methods": {"on_each_member's_sign": {"agree": 5, "disagree": 0}, "on_each_pair's_order": {"agree": 9, "disagree": 0, "too_close_to_tell": 1}}, "PW6B95-D3(BJ) against ωB97M-V": {"on_each_member's_sign": {"agree": 5, "disagree": 0}, "on_each_pair's_order": {"agree": 9, "disagree": 0, "too_close_to_tell": 1}, "mean_difference": 9.72, "mean_absolute_difference_as_percent_of_the_mean_size": 20.8, "mean_absolute_difference_in_changes_between_members_as_percent_of_their_mean_size": 13.7}, "PBE0-D3(BJ) against ωB97M-V": {"on_each_member's_sign": {"agree": 5, "disagree": 0}, "on_each_pair's_order": {"agree": 9, "disagree": 0, "too_close_to_tell": 1}, "mean_difference": 12.1, "mean_absolute_difference_as_percent_of_the_mean_size": 26.0, "mean_absolute_difference_in_changes_between_members_as_percent_of_their_mean_size": 14.8}, "r²SCAN-D4 against ωB97M-V": {"on_each_member's_sign": {"agree": 5, "disagree": 0}, "on_each_pair's_order": {"agree": 9, "disagree": 0, "too_close_to_tell": 1}, "mean_difference": 25.0, "mean_absolute_difference_as_percent_of_the_mean_size": 53.4, "mean_absolute_difference_in_changes_between_members_as_percent_of_their_mean_size": 16.3}}}, {"quantity": "the enthalpy of the fastest path's highest saddle over the free reactants at 298 K, in kJ/mol", "methods_and_checks": ["Single points in def2-TZVPD in PySCF, on ωB97X-D3(BJ) structures (or in a few cases ωB97X-V's) that the learned potential OrbMol-v2 proposed, with harmonic thermal terms. Each is one reaction of free molecules in the gas, which was listed by rule, and the pair may react faster in another way. Against measurements on small molecules, ωB97M-V missed three of our five marks. Its reaction enthalpies are off by 7 kJ/mol on average (8%) in 27 cases with no transition metal, which passed, and by 20 (24%) in 14 with one, which missed. Its 16 rates of abstraction are off threefold on average, which passed. Its 12 other rates are off twentyfold, and their changes between like cases by 106%, which missed. The worst are its only two of transition metals: Ti(NMe2)4 with NH3 is ten million times too slow, for no known reason, and Fe(CO)4 with H2, which changes spin, 20,000 times too fast. Its 20 activation energies are off by 7 kJ/mol (42%), which missed. In that order CCSD(T), which lacks that Ti case, is off by 6%, 16%, elevenfold, eightfold and 21%. Four more cases have no calculated rate. Nearly all the rates are of silanes and germanes, and none is of Mo, W, Ru, Rh or Ir, nor of an exchange between centres, a silylation, an addition to an oxo or a transfer of O."], "members": [{"member": "ZrCl4 + CH3 → ZrCl3 + CH3Cl", "ωB97M-V": 96.1, "PW6B95-D3(BJ)": 80.1, "PBE0-D3(BJ)": 77.6, "r²SCAN-D4": 81.9}, {"member": "ZrCl4 + GeH3 → ZrCl3 + GeH3Cl", "ωB97M-V": 42.6, "PW6B95-D3(BJ)": 38.6, "PBE0-D3(BJ)": 38.3, "r²SCAN-D4": 50.0}, {"member": "ZrCl4 + H → ZrCl3 + HCl", "ωB97M-V": 41.2, "PW6B95-D3(BJ)": 43.4, "PBE0-D3(BJ)": 41.9, "r²SCAN-D4": 39.7}, {"member": "ZrCl4 + SiCl3 → ZrCl3 + SiCl4", "ωB97M-V": 20.3, "PW6B95-D3(BJ)": 11.3, "PBE0-D3(BJ)": 12.8, "r²SCAN-D4": 19.0}, {"member": "ZrCl4 + SiH3 → ZrCl3 + SiH3Cl", "ωB97M-V": 11.2, "PW6B95-D3(BJ)": 4.3, "PBE0-D3(BJ)": 3.4, "r²SCAN-D4": 10.8}], "agreement": {"margin": 4.0, "all methods": {"on_each_member's_sign": {"agree": 4, "disagree": 0, "too_close_to_tell": 1}, "on_each_pair's_order": {"agree": 9, "disagree": 1}}, "PW6B95-D3(BJ) against ωB97M-V": {"on_each_member's_sign": {"agree": 5, "disagree": 0}, "on_each_pair's_order": {"agree": 9, "disagree": 0, "too_close_to_tell": 1}, "mean_difference": -6.74, "mean_absolute_difference_as_percent_of_the_mean_size": 18.0, "mean_absolute_difference_in_changes_between_members_as_percent_of_their_mean_size": 21.6}, "PBE0-D3(BJ) against ωB97M-V": {"on_each_member's_sign": {"agree": 4, "disagree": 0, "too_close_to_tell": 1}, "on_each_pair's_order": {"agree": 9, "disagree": 0, "too_close_to_tell": 1}, "mean_difference": -7.48, "mean_absolute_difference_as_percent_of_the_mean_size": 18.4, "mean_absolute_difference_in_changes_between_members_as_percent_of_their_mean_size": 21.8}, "r²SCAN-D4 against ωB97M-V": {"on_each_member's_sign": {"agree": 5, "disagree": 0}, "on_each_pair's_order": {"agree": 9, "disagree": 0, "too_close_to_tell": 1}, "mean_difference": -2.0, "mean_absolute_difference_as_percent_of_the_mean_size": 11.7, "mean_absolute_difference_in_changes_between_members_as_percent_of_their_mean_size": 23.1}}}]}